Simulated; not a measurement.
{"series": "Adsorption of the hydrides of C, N, O and F on amorphous InGaZnO₄ with 6.9 OH per nm², beyond DFT", "what_changes": "the element", "about": "These values are gathered from the members' own records, and the series may have further members that aren't given here. A pair of members is compared in the methods that have both. The methods disagree on it if two put it in opposite orders, each by more than any stated margin, and it's otherwise too close to tell if one is within that margin. Signs are counted likewise. A percentage is null where the mean size is within the margin. Agreement between methods doesn't show that they're right.", "quantities": [{"quantity": "adsorption energy, in eV", "methods_and_checks": ["Plane-wave PAW DFT, with one adsorbate in a periodic slab's cell. A learned potential proposed the poses, r²SCAN+rVV10 relaxed the best, and the other functionals took its lowest structure, which they relaxed again on metals and left as it was elsewhere, so another form may be lower in them. Each value is for the lowest structure found in which the adsorbate stays whole, counted from the clean slab and the free adsorbate, and is negative for binding. A member that reacted in every start, or in effect in its lowest structure, is missing. Reactions weren't searched for and no barrier was calculated, so a member with no remark on a lower product may be only metastable too. Members can also differ in their cell, as each one's coverage shows, and unlike surfaces in their slab's thickness and in how fully they're ended. The methods beyond DFT are single points on r²SCAN+rVV10's structures. The RPA takes the whole slab and PBEsol's orbitals, and rSE adds renormalised single excitations. A CCSD(T)-corrected value is RPA+rSE's on the slab, or failing that r²SCAN+rVV10's, plus CCSD(T)'s difference from it on a capped cluster."], "members": [{"member": "NH3", "note": "0.9 per nm²; N bonded to the surface's Ga at 2.12 Å, hydrogen-bonded; counted from a metastable form of the clean slab; in r²SCAN+rVV10 its class is unchecked against measurements; in RPA+rSE its class is unchecked against measurements", "RPA+rSE": -0.98, "RPA": -0.84, "r²SCAN+rVV10": -1.03, "rev-vdW-DF2": -0.9, "RPBE-D3": -0.79, "HSE06-D3": -0.95, "ωB97M-V": -0.98}, {"member": "H2O", "note": "0.9 per nm²; O bonded to the surface's Ga at 2.19 Å, hydrogen-bonded, reaching below the outermost atoms; counted from a metastable form of the clean slab; in r²SCAN+rVV10 its class is unchecked against measurements; in RPA+rSE its class is unchecked against measurements", "RPA+rSE": -1.01, "RPA": -0.82, "r²SCAN+rVV10": -1.09, "rev-vdW-DF2": -0.89, "RPBE-D3": -0.73, "HSE06-D3": -0.95, "ωB97M-V": -0.98}, {"member": "HF", "note": "0.9 per nm²; hydrogen-bonded, with 1 Zn–O bond of the slab opened; counted from a metastable form of the clean slab; the search also met a lower product of a reaction, at -1.66 eV in r²SCAN+rVV10; in r²SCAN+rVV10 its class is unchecked against measurements; in RPA+rSE its class is unchecked against measurements", "RPA+rSE": -0.82, "RPA": -0.71, "r²SCAN+rVV10": -0.97, "rev-vdW-DF2": -0.93, "RPBE-D3": -0.84, "HSE06-D3": -0.94, "ωB97M-V": -0.83}], "agreement": {"margin": 0.05, "all methods": {"on_each_member's_sign": {"agree": 3, "disagree": 0}, "on_each_pair's_order": {"agree": 0, "disagree": 2, "too_close_to_tell": 1}}, "RPA against RPA+rSE": {"on_each_member's_sign": {"agree": 3, "disagree": 0}, "on_each_pair's_order": {"agree": 2, "disagree": 0, "too_close_to_tell": 1}, "mean_difference": 0.147, "mean_absolute_difference_as_percent_of_the_mean_size": 15.7, "mean_absolute_difference_in_changes_between_members_as_percent_of_their_mean_size": 42.1}, "r²SCAN+rVV10 against RPA+rSE": {"on_each_member's_sign": {"agree": 3, "disagree": 0}, "on_each_pair's_order": {"agree": 2, "disagree": 0, "too_close_to_tell": 1}, "mean_difference": -0.0933, "mean_absolute_difference_as_percent_of_the_mean_size": 10.0, "mean_absolute_difference_in_changes_between_members_as_percent_of_their_mean_size": 52.6}, "rev-vdW-DF2 against RPA+rSE": {"on_each_member's_sign": {"agree": 3, "disagree": 0}, "on_each_pair's_order": {"agree": 0, "disagree": 0, "too_close_to_tell": 3}, "mean_difference": 0.03, "mean_absolute_difference_as_percent_of_the_mean_size": 11.0, "mean_absolute_difference_in_changes_between_members_as_percent_of_their_mean_size": 121.1}, "RPBE-D3 against RPA+rSE": {"on_each_member's_sign": {"agree": 3, "disagree": 0}, "on_each_pair's_order": {"agree": 0, "disagree": 1, "too_close_to_tell": 2}, "mean_difference": 0.15, "mean_absolute_difference_as_percent_of_the_mean_size": 17.4, "mean_absolute_difference_in_changes_between_members_as_percent_of_their_mean_size": 157.9}, "HSE06-D3 against RPA+rSE": {"on_each_member's_sign": {"agree": 3, "disagree": 0}, "on_each_pair's_order": {"agree": 0, "disagree": 0, "too_close_to_tell": 3}, "mean_difference": -0.01, "mean_absolute_difference_as_percent_of_the_mean_size": 7.5, "mean_absolute_difference_in_changes_between_members_as_percent_of_their_mean_size": 94.7}, "ωB97M-V against RPA+rSE": {"on_each_member's_sign": {"agree": 3, "disagree": 0}, "on_each_pair's_order": {"agree": 2, "disagree": 0, "too_close_to_tell": 1}, "mean_difference": 0.00667, "mean_absolute_difference_as_percent_of_the_mean_size": 1.4, "mean_absolute_difference_in_changes_between_members_as_percent_of_their_mean_size": 21.1}}}]}